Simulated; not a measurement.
{"material": "Fd-3m LiGa(111) on P6₃/mmc WS₂(0001)", "family": "metals on semiconductors and insulators", "design": {"substrate": "WS2", "film": "LiGa", "fit": 1}, "method": "One abrupt interface between two stoichiometric slabs in vacuum, at 0 K, with the film strained to the substrate. Indices are on the axes of each space group's standard setting. Each crystal was relaxed beforehand in r²SCAN+rVV10 in VASP. The learned potential PET-MAD ranked its faces and endings, and with D3 chose the arrangement, and but for magnetic metals and some other magnets set the film's thinning and inner displacements and each slab's far face, which DFT holds as they are. r²SCAN+rVV10 in our DFT code (PAW, 480 eV, dipole correction) relaxed up to 6 Å on each side of the interface, and the same atoms of each slab alone, for up to three pairs of endings. The values are those of the pair with the highest work of separation less the cost of its two cuts, which is the potential's less what the bare slabs gain in DFT. Band edges are those of the unstrained bulk crystals in HSE06, plus any spin–orbit shift from r²SCAN in VASP, lined up by the atoms' potentials in each slab's middle, and followed to the interface along any field there.", "check_against_measurements": {"summary": "The barriers were compared with published measurements on 249 pairs, whatever face was measured and with a pair's two barriers related by its measured gap, and were 0.45 eV off for electrons and 0.53 for holes (root mean square), with the largest misses on wide gaps. Their differences between two substrates under one metal beat predicting none, though for electrons only narrowly without the gaps of over 5 eV, but those between two metals on one substrate didn't: they were 0.44 eV off against 0.38, though 70% of those measured at 0.2 eV or more had the right sign. The works were compared with those of 62 pairs, mostly from liquid drops on ceramics or glass and then raised by 28% (the median by which the solid metals' calculated surface energies exceed their liquids' measured surface tensions), and were 0.76 J/m² too high on average, most of all on nitrides, SiC and diamond, and their differences were worse than predicting none (1.04 against 0.54 J/m²). The dipole is unchecked. Where two metals' barriers were calculated to differ by 0.65 eV or more, the measured difference was typically a third of that, so a ranking of metals is the calculation's, and may not hold in real contacts. The 25 electron barriers that were calculated at 0.6 eV or less, with 1.5 eV or more for holes, were 0.5 eV too low on average. About a fifth of the library was added after this comparison: most of its magnets, ordered alloys and semimetals, every crystal of over 24 atoms, and those with Pr, Nd or a noble gas. Eleven electron barriers with those metals, seven of them Cr's, were then 0.77 eV off, or 0.43 without Cr on BN, which was 2.2 eV too low. Three more were stopped unfinished.", "properties": {"electron barrier": {"bar": "missed, with an error in a change of substrate of 0.63 eV, against a bar of 0.40 and 1.31 for predicting no change", "least_change_taken_as_resolved": "0.65 eV"}, "hole barrier": {"bar": "missed, with an error in a change of substrate of 0.80 eV, against a bar of 0.40 and 1.71 for predicting no change", "least_change_taken_as_resolved": "0.8 eV"}}, "failed": {"a barrier's change between two metals on one substrate": "an error of 0.44 eV, against a bar of 0.40 and 0.38 for predicting no change", "work of separation": "an error in a change of 1.04 J/m², against a bar of 0.45 and 0.54 for predicting no change"}}, "known_limit": "Against measurements of liquid metals on crystals with a gap, this method's works of separation did worse than predicting no change. They are those of ideal, clean faces, and can be many times the measured ones, above all on diamond, SiC and nitrides.", "warnings": ["Nothing tests whether the two crystals would react, or whether this interface could be grown. Other faces, endings or oxygen contents can give very different values."], "substrate": {"formula": "WS2", "space_group": "P6_3/mmc", "lattice_lengths_A": [3.167, 3.167, 12.419], "face": "(0001)", "cells_in_the_ending": 1, "outer_planes_before_relaxing": "S, W at 1.6 Å", "hse06_gap_eV": 1.5, "r2scan_rvv10_gap_without_spin_orbit_coupling_eV": 1.11, "spin_orbit_coupling_included": true, "bare_ionisation_energy_eV": 5.46, "bare_electron_affinity_eV": 3.95}, "film": {"formula": "LiGa", "space_group": "Fd-3m", "lattice_lengths_A": [6.139, 6.139, 6.139], "face": "(111)", "cells_in_the_ending": 1, "outer_planes_before_relaxing": "Li, Ga at 0.9 Å, Ga at 1.8 Å, Li at 2.7 Å", "note": "The lattice lengths are the unstrained crystal's, and the bare levels the strained film's.", "bare_work_function_eV": 2.92}, "fit": "4 cells of LiGa(111) on 7 of WS₂(0001), with [1-10] along [5-4-10], in 60.8 Å² and 148 atoms; the film is strained by −3.5% and −3.5% in the plane and +0.7% along its normal", "values": {"electron_barrier_eV": 0.34, "hole_barrier_eV": 1.16, "work_of_separation_J_per_m2": 0.52, "shortest_distance_across_A": 2.41, "interface_dipole_eV": -1.37}, "standard_errors": {}, "definitions": {"electron_barrier_eV": "The substrate's conduction edge less the Fermi level.", "hole_barrier_eV": "The Fermi level less the substrate's valence edge.", "work_of_separation_J_per_m2": "The energy to part the interface into two relaxed slabs, with the film still strained.", "shortest_distance_across_A": "The shortest distance between an atom of the substrate and one of the film.", "interface_dipole_eV": "How far joining raises the film's levels against the substrate's, from where a common vacuum level puts them."}, "search": ["the learned potential PET-MAD, with D3's dispersion, relaxed 32 placings, and has a work of separation of 0.94 J/m² for this one", "WS₂ ends, before relaxing and in one cell of its face, in S, W at 1.6 Å", "LiGa ends, before relaxing and in one cell of its face, in Li, Ga at 0.9 Å, Ga at 1.8 Å, Li at 2.7 Å"], "other_endings": [], "bonding": "shortest distance across 2.41 Å (Li–S, the film's atom first); contacts within 1.17 times their covalent radii and 0.7 Å of both atoms' shortest: Li–S 11.5 per nm² at 2.41–2.72 Å", "structure": {"cell_A": [[-1.584, 8.229, 0.0], [-6.335, -5.486, 0.0], [0.0, 0.0, 51.2]], "symbols": "S W S S W S S W S S W S S W S S W S S W S S W S S W S S W S S W S S W S S W S S W S S W S S W S S W S S W S S W S S W S S W S S W S S W S S W S S W S S W S S W S S W S Li Ga Ga Li Li Ga Ga Li Li Ga Ga Li Li Ga Ga Li Li Ga Ga Li Li Ga Ga Li Li Ga Ga Li Li Ga Ga Li Li Ga Ga Li Li Ga Ga Li Li Ga Ga Li Li Ga Ga Li Li Ga Ga Li Li Ga Ga Li Li Ga Ga Li Li Ga Ga Li", "substrate_atoms": 84, "positions_from_the_learned_potential_A": [[-3.17, -1.83, 6.7], [-4.75, -0.92, 8.26], [-3.17, -1.83, 9.82], [-4.75, -0.91, 12.88], [-3.17, -1.83, 14.44], [-4.75, -0.91, 16.0], [-3.17, -1.83, 19.09], [-4.75, -0.91, 20.65], [-3.17, -1.83, 22.21], [-4.75, -0.92, 25.27], [-3.16, -1.83, 26.83], [-4.74, -0.93, 28.4], [-4.75, 0.91, 6.7], [-6.34, 1.83, 8.26], [-4.75, 0.91, 9.82], [-6.33, 1.83, 12.88], [-4.75, 0.91, 14.44], [-6.33, 1.83, 16.0], [-4.75, 0.91, 19.09], [-6.33, 1.83, 20.65], [-4.75, 0.91, 22.21], [-6.33, 1.83, 25.27], [-4.75, 0.91, 26.83], [-6.33, 1.84, 28.4], [-1.58, 0.91, 6.7], [-3.17, 1.83, 8.26], [-1.58, 0.91, 9.82], [-3.17, 1.83, 12.88], [-1.58, 0.91, 14.44], [-3.17, 1.83, 16.0], [-1.58, 0.91, 19.09], [-3.17, 1.83, 20.65], [-1.58, 0.91, 22.21], [-3.17, 1.82, 25.26], [-1.58, 0.91, 26.82], [-3.16, 1.82, 28.39], [-3.17, 3.66, 6.7], [-4.75, 4.57, 8.26], [-3.17, 3.66, 9.82], [-4.75, 4.57, 12.88], [-3.17, 3.66, 14.44], [-4.75, 4.57, 16.0], [-3.17, 3.66, 19.09], [-4.75, 4.57, 20.65], [-3.17, 3.66, 22.21], [-4.75, 4.57, 25.27], [-3.17, 3.65, 26.83], [-4.75, 4.57, 28.38], [-6.33, 3.66, 6.7], [-6.34, -3.66, 8.26], [-6.33, 3.66, 9.82], [-6.33, -3.66, 12.88], [-6.33, 3.66, 14.44], [-6.33, -3.66, 16.0], [-6.33, 3.66, 19.09], [-6.33, -3.66, 20.65], [-6.33, 3.66, 22.21], [-6.33, -3.65, 25.26], [-6.34, 3.66, 26.83], [-6.34, -3.66, 28.39], [-6.33, -1.83, 6.7], [-1.58, 4.57, 8.26], [-6.33, -1.83, 9.82], [-1.58, 4.57, 12.88], [-6.33, -1.83, 14.44], [-1.58, 4.57, 16.0], [-6.33, -1.83, 19.09], [-1.58, 4.57, 20.65], [-6.33, -1.83, 22.21], [-1.58, 4.57, 25.27], [-6.33, -1.83, 26.83], [-1.59, 4.57, 28.4], [-1.58, 6.4, 6.7], [-1.58, -0.92, 8.26], [-1.58, 6.4, 9.82], [-1.58, -0.91, 12.88], [-1.58, 6.4, 14.44], [-1.58, -0.91, 16.0], [-1.58, 6.4, 19.09], [-1.58, -0.91, 20.65], [-1.58, 6.4, 22.21], [-1.57, -0.92, 25.26], [-1.57, 6.4, 26.83], [-1.58, -0.9, 28.39], [-4.75, 4.54, 44.5], [-2.38, 4.99, 43.4], [-2.38, -1.41, 42.68], [-4.75, 4.54, 41.71], [-2.38, 5.0, 40.77], [-2.38, -1.4, 39.84], [-4.75, 4.54, 38.98], [-2.37, 5.0, 38.08], [-2.38, -1.4, 37.19], [-4.75, 4.54, 36.29], [-2.38, 5.0, 35.41], [-2.37, -1.39, 34.57], [-4.75, 4.55, 33.57], [-2.38, 5.02, 32.5], [-2.38, -1.37, 31.94], [-1.56, 7.13, 30.42], [-3.96, 0.42, 44.5], [-1.59, 0.88, 43.4], [-3.17, 2.71, 42.68], [-3.96, 0.42, 41.71], [-1.59, 0.88, 40.77], [-3.17, 2.71, 39.84], [-3.96, 0.42, 38.98], [-1.58, 0.88, 38.08], [-3.17, 2.71, 37.19], [-3.96, 0.43, 36.29], [-1.58, 0.88, 35.41], [-3.16, 2.71, 34.58], [-3.95, 0.44, 33.48], [-1.58, 0.89, 32.47], [-3.14, 2.73, 31.95], [-0.69, 3.29, 30.43], [-1.59, 7.28, 44.5], [-5.54, 2.25, 43.4], [-5.54, -4.15, 42.68], [-1.58, 7.28, 41.71], [-5.55, 2.25, 40.77], [-5.54, -4.15, 39.84], [-1.58, 7.28, 38.98], [-5.54, 2.25, 38.08], [-5.54, -4.15, 37.19], [-1.58, 7.28, 36.29], [-5.54, 2.26, 35.41], [-5.55, -4.14, 34.57], [-1.58, 7.3, 33.49], [-5.53, 2.27, 32.5], [-5.55, -4.15, 31.94], [-4.75, 4.56, 30.75], [-0.8, 3.17, 44.5], [-4.75, -1.86, 43.4], [-6.34, -0.03, 42.68], [-0.79, 3.17, 41.71], [-4.75, -1.86, 40.77], [-6.34, -0.03, 39.84], [-0.79, 3.17, 38.98], [-4.75, -1.86, 38.08], [-6.33, -0.03, 37.19], [-0.79, 3.17, 36.29], [-4.75, -1.87, 35.41], [-6.33, -0.03, 34.56], [-0.79, 3.18, 33.48], [-4.75, -1.86, 32.51], [-6.33, -0.02, 31.96], [-4.09, 0.49, 30.43]], "relaxed_positions_A": [[-3.17, -1.83, 6.7], [-4.75, -0.92, 8.26], [-3.17, -1.83, 9.82], [-4.75, -0.91, 12.88], [-3.17, -1.83, 14.44], [-4.75, -0.91, 16.0], [-3.17, -1.83, 19.09], [-4.75, -0.91, 20.65], [-3.17, -1.83, 22.21], [-4.75, -0.91, 25.26], [-3.16, -1.82, 26.82], [-4.74, -0.92, 28.4], [-4.75, 0.91, 6.7], [-6.34, 1.83, 8.26], [-4.75, 0.91, 9.82], [-6.33, 1.83, 12.88], [-4.75, 0.91, 14.44], [-6.33, 1.83, 16.0], [-4.75, 0.91, 19.09], [-6.33, 1.83, 20.65], [-4.75, 0.91, 22.21], [-6.34, 1.83, 25.26], [-4.75, 0.91, 26.82], [-6.34, 1.84, 28.4], [-1.58, 0.91, 6.7], [-3.17, 1.83, 8.26], [-1.58, 0.91, 9.82], [-3.17, 1.83, 12.88], [-1.58, 0.91, 14.44], [-3.17, 1.83, 16.0], [-1.58, 0.91, 19.09], [-3.17, 1.83, 20.65], [-1.58, 0.91, 22.21], [-3.17, 1.82, 25.25], [-1.59, 0.91, 26.81], [-3.16, 1.82, 28.4], [-3.17, 3.66, 6.7], [-4.75, 4.57, 8.26], [-3.17, 3.66, 9.82], [-4.75, 4.57, 12.88], [-3.17, 3.66, 14.44], [-4.75, 4.57, 16.0], [-3.17, 3.66, 19.09], [-4.75, 4.57, 20.65], [-3.17, 3.66, 22.21], [-4.75, 4.57, 25.26], [-3.17, 3.64, 26.82], [-4.75, 4.57, 28.38], [-6.33, 3.66, 6.7], [-6.34, -3.66, 8.26], [-6.33, 3.66, 9.82], [-6.33, -3.66, 12.88], [-6.33, 3.66, 14.44], [-6.33, -3.66, 16.0], [-6.33, 3.66, 19.09], [-6.33, -3.66, 20.65], [-6.33, 3.66, 22.21], [-6.34, -3.65, 25.25], [-6.35, 3.66, 26.82], [-6.34, -3.66, 28.39], [-6.33, -1.83, 6.7], [-1.58, 4.57, 8.26], [-6.33, -1.83, 9.82], [-1.58, 4.57, 12.88], [-6.33, -1.83, 14.44], [-1.58, 4.57, 16.0], [-6.33, -1.83, 19.09], [-1.58, 4.57, 20.65], [-6.33, -1.83, 22.21], [-1.58, 4.57, 25.26], [-6.34, -1.83, 26.82], [-1.59, 4.56, 28.4], [-1.58, 6.4, 6.7], [-1.58, -0.92, 8.26], [-1.58, 6.4, 9.82], [-1.58, -0.91, 12.88], [-1.58, 6.4, 14.44], [-1.58, -0.91, 16.0], [-1.58, 6.4, 19.09], [-1.58, -0.91, 20.65], [-1.58, 6.4, 22.21], [-1.58, -0.92, 25.25], [-1.58, 6.4, 26.82], [-1.58, -0.91, 28.39], [-4.76, 4.54, 44.61], [-2.38, 5.0, 43.51], [-2.38, -1.4, 42.79], [-4.75, 4.54, 41.83], [-2.38, 5.0, 40.88], [-2.38, -1.4, 39.95], [-4.75, 4.54, 39.09], [-2.38, 5.0, 38.19], [-2.38, -1.4, 37.3], [-4.75, 4.54, 36.4], [-2.37, 5.03, 35.53], [-2.37, -1.38, 34.62], [-4.75, 4.54, 33.63], [-2.39, 4.98, 32.55], [-2.38, -1.38, 31.95], [-1.55, 7.27, 30.59], [-3.96, 0.43, 44.61], [-1.59, 0.88, 43.51], [-3.17, 2.71, 42.79], [-3.96, 0.43, 41.83], [-1.59, 0.88, 40.88], [-3.17, 2.71, 39.95], [-3.96, 0.43, 39.09], [-1.58, 0.89, 38.19], [-3.17, 2.71, 37.3], [-3.96, 0.43, 36.4], [-1.58, 0.91, 35.54], [-3.16, 2.72, 34.62], [-3.96, 0.42, 33.57], [-1.59, 0.86, 32.54], [-3.15, 2.73, 31.95], [-0.77, 3.23, 30.59], [-1.59, 7.29, 44.61], [-5.55, 2.25, 43.51], [-5.54, -4.15, 42.79], [-1.59, 7.28, 41.83], [-5.55, 2.26, 40.88], [-5.55, -4.14, 39.95], [-1.58, 7.29, 39.09], [-5.54, 2.26, 38.19], [-5.54, -4.14, 37.3], [-1.59, 7.29, 36.4], [-5.54, 2.28, 35.53], [-5.55, -4.13, 34.62], [-1.58, 7.28, 33.57], [-5.55, 2.23, 32.55], [-5.54, -4.14, 31.95], [-4.75, 4.56, 30.79], [-0.8, 3.17, 44.61], [-4.75, -1.86, 43.51], [-6.34, -0.03, 42.79], [-0.79, 3.17, 41.83], [-4.76, -1.86, 40.88], [-6.34, -0.03, 39.95], [-0.79, 3.17, 39.09], [-4.75, -1.86, 38.19], [-6.34, -0.03, 37.3], [-0.79, 3.17, 36.4], [-4.74, -1.83, 35.53], [-6.33, -0.01, 34.62], [-0.8, 3.17, 33.57], [-4.76, -1.89, 32.55], [-6.33, -0.01, 31.94], [-4.0, 0.44, 30.59]], "largest_force_eV_per_A": 0.013}, "run_times": ["structure search with the learned potential PET-MAD and D3 (148 atoms): 157 s on 16 vCPUs (Intel Xeon).", "r²SCAN+rVV10 potentials and edges of a bulk crystal in our DFT code (6 atoms): 7 s on 16 vCPUs (AMD EPYC).", "HSE06 band edges of a bulk crystal in our DFT code (6 atoms): 10 s on 16 vCPUs (AMD EPYC).", "r²SCAN+rVV10 relaxation of a slab in our DFT code, 3 runs (64 to 148 atoms): 46 to 280 s each on 16 vCPUs (AMD EPYC, Intel Xeon).", "r²SCAN+rVV10 single point of a slab in our DFT code (148 atoms): 282 s on 60 vCPUs (AMD EPYC).", "r²SCAN+rVV10 single point of a slab in our DFT code, 2 runs (64 to 84 atoms): 89 to 152 s each on 16 vCPUs (Intel Xeon)."]}